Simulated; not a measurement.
{"formula": "Ba2SiO4", "space_group": "Pnma", "property": "infrared spectrum", "method": {"name": "r²SCAN, from the harmonic vibrations at Γ and the Born charges", "program": "dft", "known_error": "In our tests of r²SCAN on 200 measured infrared and Raman lines of 41 crystals, half of the frequencies were within 1.6% and nine in ten within 7%, soft ones worst, but no intensity was compared with a measurement."}, "notes": ["By symmetry, the optical modes are 13Ag + 8B1g + 13B2g + 8B3g, seen in Raman spectra alone; 12B1u + 7B2u + 12B3u, seen in infrared spectra alone; and 8Au, seen in neither.", "Only a few kinds of bond are examined in naming a mode's motion, so it may also stretch others.", "The lines are at their harmonic, transverse frequencies. Stability away from Γ wasn't calculated. Intensities are areas, averaged over directions and for a mole of the formula as it's written. A relative one has the largest as 100, and is null where symmetry forbids the line. Brackets give the direction of the field that is absorbed. Only the main shares of the kinetic energy are given.", "The remaining notes are on the crystal's structure and ground state.", "The gap in r²SCAN is typically 20 to 30% too narrow, by our tests."], "caution": "Some of these results are doubtful; see the notes after them.", "structure": {"cell": {"a": 7.521, "b": 5.802, "c": 10.257}, "sites": [["Ba", "4c", 0.0086, 0.25, 0.1943], ["Ba", "4c", 0.339, 0.25, 0.9155], ["Si", "4c", 0.272, 0.25, 0.5794], ["O", "4c", 0.1941, 0.25, 0.4291], ["O", "4c", 0.4885, 0.25, 0.584], ["O", "8d", 0.1928, 0.0189, 0.6498]], "relaxed_in": "r²SCAN", "starting_structure": "a guess, made by putting other elements into another crystal's structure, and relaxing or resizing it with learned potentials"}, "values": {"infrared_active_lines": 31, "strongest_line_cm-1": 907, "its_intensity_km_per_mol": 892, "total_intensity_km_per_mol": 4478, "highest_polar_longitudinal_frequency_cm-1": 979, "lines": [{"frequency_cm-1": 48, "symmetry": "Au", "relative_intensity": null, "raman_active": false, "kinetic_energy": "Ba 67%, O 29%"}, {"frequency_cm-1": 58, "symmetry": "Ag", "relative_intensity": null, "raman_active": true, "kinetic_energy": "Ba 75%, O 22%"}, {"frequency_cm-1": 58, "symmetry": "B1u (∥ c)", "relative_intensity": 2, "raman_active": false, "kinetic_energy": "Ba 80%"}, {"frequency_cm-1": 64, "symmetry": "B3g", "relative_intensity": null, "raman_active": true, "kinetic_energy": "Ba 53%, O 46%"}, {"frequency_cm-1": 65, "symmetry": "B1g", "relative_intensity": null, "raman_active": true, "kinetic_energy": "Ba 95%"}, {"frequency_cm-1": 70, "symmetry": "B2g", "relative_intensity": null, "raman_active": true, "kinetic_energy": "Ba 97%"}, {"frequency_cm-1": 73, "symmetry": "B3u (∥ a)", "relative_intensity": 0, "raman_active": false, "kinetic_energy": "Ba 96%"}, {"frequency_cm-1": 81, "symmetry": "Au", "relative_intensity": null, "raman_active": false, "kinetic_energy": "Ba 88%"}, {"frequency_cm-1": 82, "symmetry": "B3g", "relative_intensity": null, "raman_active": true, "kinetic_energy": "Ba 51%, O 48%"}, {"frequency_cm-1": 84, "symmetry": "Ag", "relative_intensity": null, "raman_active": true, "kinetic_energy": "Ba 93%"}, {"frequency_cm-1": 85, "symmetry": "B2u (∥ b)", "relative_intensity": 7, "raman_active": false, "kinetic_energy": "O 86%", "motion": "turns SiO₄ groups"}, {"frequency_cm-1": 87, "symmetry": "Ag", "relative_intensity": null, "raman_active": true, "kinetic_energy": "Ba 93%"}, {"frequency_cm-1": 90, "symmetry": "B1g", "relative_intensity": null, "raman_active": true, "kinetic_energy": "Ba 67%, O 28%"}, {"frequency_cm-1": 97, "symmetry": "B2g", "relative_intensity": null, "raman_active": true, "kinetic_energy": "Ba 97%"}, {"frequency_cm-1": 98, "symmetry": "B3g", "relative_intensity": null, "raman_active": true, "kinetic_energy": "Ba 83%, O 16%"}, {"frequency_cm-1": 99, "symmetry": "B1u (∥ c)", "relative_intensity": 10, "raman_active": false, "kinetic_energy": "Ba 79%, O 15%"}, {"frequency_cm-1": 100, "symmetry": "B2u (∥ b)", "relative_intensity": 4, "raman_active": false, "kinetic_energy": "Ba 85%"}, {"frequency_cm-1": 108, "symmetry": "Ag", "relative_intensity": null, "raman_active": true, "kinetic_energy": "Ba 86%"}, {"frequency_cm-1": 111, "symmetry": "B3u (∥ a)", "relative_intensity": 0, "raman_active": false, "kinetic_energy": "Ba 100%"}, {"frequency_cm-1": 112, "symmetry": "B3u (∥ a)", "relative_intensity": 2, "raman_active": false, "kinetic_energy": "Ba 93%"}, {"frequency_cm-1": 118, "symmetry": "Au", "relative_intensity": null, "raman_active": false, "kinetic_energy": "O 62%, Ba 32%"}, {"frequency_cm-1": 127, "symmetry": "B1g", "relative_intensity": null, "raman_active": true, "kinetic_energy": "O 84%, Ba 16%", "motion": "turns SiO₄ groups"}, {"frequency_cm-1": 130, "symmetry": "B2u (∥ b)", "relative_intensity": 28, "raman_active": false, "kinetic_energy": "O 79%"}, {"frequency_cm-1": 132, "symmetry": "B2g", "relative_intensity": null, "raman_active": true, "kinetic_energy": "Ba 93%"}, {"frequency_cm-1": 146, "symmetry": "Au", "relative_intensity": null, "raman_active": false, "kinetic_energy": "O 84%", "motion": "turns SiO₄ groups"}, {"frequency_cm-1": 146, "symmetry": "B2g", "relative_intensity": null, "raman_active": true, "kinetic_energy": "Ba 77%, O 15%"}, {"frequency_cm-1": 148, "symmetry": "Ag", "relative_intensity": null, "raman_active": true, "kinetic_energy": "O 56%, Ba 37%"}, {"frequency_cm-1": 150, "symmetry": "B1u (∥ c)", "relative_intensity": 16, "raman_active": false, "kinetic_energy": "O 61%, Ba 28%"}, {"frequency_cm-1": 155, "symmetry": "B3g", "relative_intensity": null, "raman_active": true, "kinetic_energy": "O 77%, Si 18%", "motion": "shifts SiO₄ groups"}, {"frequency_cm-1": 156, "symmetry": "B1u (∥ c)", "relative_intensity": 12, "raman_active": false, "kinetic_energy": "O 53%, Ba 43%"}, {"frequency_cm-1": 159, "symmetry": "B1g", "relative_intensity": null, "raman_active": true, "kinetic_energy": "O 64%, Si 19%, Ba 17%", "motion": "shifts SiO₄ groups"}, {"frequency_cm-1": 159, "symmetry": "B1u (∥ c)", "relative_intensity": 8, "raman_active": false, "kinetic_energy": "Ba 77%, O 20%"}, {"frequency_cm-1": 166, "symmetry": "B2g", "relative_intensity": null, "raman_active": true, "kinetic_energy": "O 89%", "motion": "turns SiO₄ groups"}, {"frequency_cm-1": 172, "symmetry": "B3u (∥ a)", "relative_intensity": 35, "raman_active": false, "kinetic_energy": "O 73%, Ba 16%"}, {"frequency_cm-1": 173, "symmetry": "B2u (∥ b)", "relative_intensity": 15, "raman_active": false, "kinetic_energy": "O 81%, Ba 15%", "motion": "turns SiO₄ groups"}, {"frequency_cm-1": 174, "symmetry": "Au", "relative_intensity": null, "raman_active": false, "kinetic_energy": "O 90%", "motion": "turns SiO₄ groups"}, {"frequency_cm-1": 179, "symmetry": "B3g", "relative_intensity": null, "raman_active": true, "kinetic_energy": "O 85%", "motion": "turns SiO₄ groups"}, {"frequency_cm-1": 185, "symmetry": "Ag", "relative_intensity": null, "raman_active": true, "kinetic_energy": "O 73%, Si 21%", "motion": "shifts SiO₄ groups"}, {"frequency_cm-1": 192, "symmetry": "B2g", "relative_intensity": null, "raman_active": true, "kinetic_energy": "O 54%, Ba 23%, Si 22%", "motion": "shifts SiO₄ groups"}, {"frequency_cm-1": 194, "symmetry": "B3u (∥ a)", "relative_intensity": 21, "raman_active": false, "kinetic_energy": "O 78%"}, {"frequency_cm-1": 194, "symmetry": "B1g", "relative_intensity": null, "raman_active": true, "kinetic_energy": "O 93%", "motion": "turns SiO₄ groups"}, {"frequency_cm-1": 204, "symmetry": "Ag", "relative_intensity": null, "raman_active": true, "kinetic_energy": "O 72%, Si 20%", "motion": "shifts SiO₄ groups"}, {"frequency_cm-1": 208, "symmetry": "B1u (∥ c)", "relative_intensity": 6, "raman_active": false, "kinetic_energy": "O 69%, Ba 16%"}, {"frequency_cm-1": 235, "symmetry": "B2g", "relative_intensity": null, "raman_active": true, "kinetic_energy": "O 68%, Si 30%", "motion": "shifts SiO₄ groups"}, {"frequency_cm-1": 239, "symmetry": "B3u (∥ a)", "relative_intensity": 3, "raman_active": false, "kinetic_energy": "O 60%, Si 34%", "motion": "shifts SiO₄ groups"}, {"frequency_cm-1": 341, "symmetry": "Au", "relative_intensity": null, "raman_active": false, "kinetic_energy": "O 100%", "motion": "bends SiO₄ groups"}, {"frequency_cm-1": 343, "symmetry": "Ag", "relative_intensity": null, "raman_active": true, "kinetic_energy": "O 99%", "motion": "bends SiO₄ groups"}, {"frequency_cm-1": 344, "symmetry": "B2u (∥ b)", "relative_intensity": 0, "raman_active": false, "kinetic_energy": "O 100%", "motion": "bends SiO₄ groups"}, {"frequency_cm-1": 358, "symmetry": "B3u (∥ a)", "relative_intensity": 0, "raman_active": false, "kinetic_energy": "O 99%", "motion": "bends SiO₄ groups"}, {"frequency_cm-1": 358, "symmetry": "B1g", "relative_intensity": null, "raman_active": true, "kinetic_energy": "O 100%", "motion": "bends SiO₄ groups"}, {"frequency_cm-1": 361, "symmetry": "B3g", "relative_intensity": null, "raman_active": true, "kinetic_energy": "O 100%", "motion": "bends SiO₄ groups"}, {"frequency_cm-1": 365, "symmetry": "B2g", "relative_intensity": null, "raman_active": true, "kinetic_energy": "O 99%", "motion": "bends SiO₄ groups"}, {"frequency_cm-1": 388, "symmetry": "B1u (∥ c)", "relative_intensity": 0, "raman_active": false, "kinetic_energy": "O 99%", "motion": "bends SiO₄ groups"}, {"frequency_cm-1": 481, "symmetry": "Au", "relative_intensity": null, "raman_active": false, "kinetic_energy": "O 70%, Si 30%", "motion": "bends SiO₄ groups"}, {"frequency_cm-1": 481, "symmetry": "B1u (∥ c)", "relative_intensity": 13, "raman_active": false, "kinetic_energy": "O 69%, Si 31%", "motion": "bends SiO₄ groups"}, {"frequency_cm-1": 484, "symmetry": "B2u (∥ b)", "relative_intensity": 15, "raman_active": false, "kinetic_energy": "O 69%, Si 30%", "motion": "bends SiO₄ groups"}, {"frequency_cm-1": 485, "symmetry": "Ag", "relative_intensity": null, "raman_active": true, "kinetic_energy": "O 74%, Si 26%", "motion": "bends SiO₄ groups"}, {"frequency_cm-1": 490, "symmetry": "B2g", "relative_intensity": null, "raman_active": true, "kinetic_energy": "O 76%, Si 24%", "motion": "bends SiO₄ groups"}, {"frequency_cm-1": 493, "symmetry": "B3g", "relative_intensity": null, "raman_active": true, "kinetic_energy": "O 73%, Si 27%", "motion": "bends SiO₄ groups"}, {"frequency_cm-1": 494, "symmetry": "B3u (∥ a)", "relative_intensity": 12, "raman_active": false, "kinetic_energy": "O 75%, Si 25%", "motion": "bends SiO₄ groups"}, {"frequency_cm-1": 495, "symmetry": "B1g", "relative_intensity": null, "raman_active": true, "kinetic_energy": "O 73%, Si 26%", "motion": "bends SiO₄ groups"}, {"frequency_cm-1": 500, "symmetry": "B3u (∥ a)", "relative_intensity": 8, "raman_active": false, "kinetic_energy": "O 77%, Si 23%", "motion": "bends SiO₄ groups"}, {"frequency_cm-1": 504, "symmetry": "B1u (∥ c)", "relative_intensity": 2, "raman_active": false, "kinetic_energy": "O 73%, Si 26%", "motion": "bends SiO₄ groups"}, {"frequency_cm-1": 518, "symmetry": "Ag", "relative_intensity": null, "raman_active": true, "kinetic_energy": "O 76%, Si 23%", "motion": "bends SiO₄ groups"}, {"frequency_cm-1": 532, "symmetry": "B2g", "relative_intensity": null, "raman_active": true, "kinetic_energy": "O 81%, Si 18%", "motion": "bends SiO₄ groups"}, {"frequency_cm-1": 823, "symmetry": "Ag", "relative_intensity": null, "raman_active": true, "kinetic_energy": "O 94%", "motion": "stretches Si–O"}, {"frequency_cm-1": 824, "symmetry": "B1u (∥ c)", "relative_intensity": 9, "raman_active": false, "kinetic_energy": "O 94%", "motion": "stretches Si–O"}, {"frequency_cm-1": 824, "symmetry": "B3u (∥ a)", "relative_intensity": 0, "raman_active": false, "kinetic_energy": "O 98%", "motion": "stretches Si–O symmetrically"}, {"frequency_cm-1": 826, "symmetry": "B2g", "relative_intensity": null, "raman_active": true, "kinetic_energy": "O 96%", "motion": "stretches Si–O"}, {"frequency_cm-1": 861, "symmetry": "Ag", "relative_intensity": null, "raman_active": true, "kinetic_energy": "O 60%, Si 40%", "motion": "stretches Si–O antisymmetrically"}, {"frequency_cm-1": 869, "symmetry": "B2g", "relative_intensity": null, "raman_active": true, "kinetic_energy": "O 58%, Si 42%", "motion": "stretches Si–O antisymmetrically"}, {"frequency_cm-1": 872, "symmetry": "B1u (∥ c)", "relative_intensity": 75, "raman_active": false, "kinetic_energy": "O 61%, Si 39%", "motion": "stretches Si–O antisymmetrically"}, {"frequency_cm-1": 894, "symmetry": "B1g", "relative_intensity": null, "raman_active": true, "kinetic_energy": "O 54%, Si 46%", "motion": "stretches Si–O antisymmetrically"}, {"frequency_cm-1": 894, "symmetry": "B2u (∥ b)", "relative_intensity": 96, "raman_active": false, "kinetic_energy": "O 54%, Si 46%", "motion": "stretches Si–O antisymmetrically"}, {"frequency_cm-1": 895, "symmetry": "Au", "relative_intensity": null, "raman_active": false, "kinetic_energy": "O 54%, Si 45%", "motion": "stretches Si–O antisymmetrically"}, {"frequency_cm-1": 896, "symmetry": "B3g", "relative_intensity": null, "raman_active": true, "kinetic_energy": "O 54%, Si 46%", "motion": "stretches Si–O antisymmetrically"}, {"frequency_cm-1": 907, "symmetry": "B3u (∥ a)", "relative_intensity": 100, "raman_active": false, "kinetic_energy": "O 55%, Si 45%", "motion": "stretches Si–O antisymmetrically"}, {"frequency_cm-1": 914, "symmetry": "Ag", "relative_intensity": null, "raman_active": true, "kinetic_energy": "O 54%, Si 46%", "motion": "stretches Si–O antisymmetrically"}, {"frequency_cm-1": 920, "symmetry": "B1u (∥ c)", "relative_intensity": 1, "raman_active": false, "kinetic_energy": "O 55%, Si 45%", "motion": "stretches Si–O antisymmetrically"}, {"frequency_cm-1": 930, "symmetry": "B3u (∥ a)", "relative_intensity": 2, "raman_active": false, "kinetic_energy": "O 58%, Si 42%", "motion": "stretches Si–O antisymmetrically"}, {"frequency_cm-1": 933, "symmetry": "B2g", "relative_intensity": null, "raman_active": true, "kinetic_energy": "O 54%, Si 46%", "motion": "stretches Si–O antisymmetrically"}]}, "ground_state": {"method": "r²SCAN", "program": "dft", "energy_above_hull_meV_per_atom": 0, "magnetic_order": "none"}, "notes_on_the_results": {"notes": ["The second strongest line, at 894 cm⁻¹, is 96% as strong as the strongest, so a small error could make them change places.", "The Born charges, as means over directions and each element's atoms, are 2.74 for Ba, 2.86 for Si and −2.08 for O. A line's dipole needn't follow from the mean Born charges, since their principal values run from −2.82 to −1.64 for O.", "The remaining notes are on the crystal's structure and ground state.", "The crystal's relaxation began in space group P2_1/c with 28 atoms in the primitive cell, and ended within 0.03 Å of the higher symmetry of space group Pnma."]}, "run_times": {"this_property": ["r²SCAN DFPT Γ-point phonons, permittivity and Born charges with their ground state (28 atoms, 24 k-points, further k-points of its own for the field's response): 71 s on 16 vCPUs (AMD EPYC)."]}}